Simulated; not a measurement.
{"material": "Cmcm Ta₃N₅(110) on R-3c Ga₂O₃(01-12)", "family": "junctions of semiconductors and insulators", "design": {"substrate": "Ga2O3 R-3c", "film": "Ta3N5", "fit": 1}, "method": "One abrupt interface between two stoichiometric slabs in vacuum, at 0 K, with the film strained to the substrate. Indices are on the axes of each space group's standard setting. Each crystal was relaxed beforehand in r²SCAN+rVV10 in VASP. The learned potential PET-MAD ranked its faces and endings, and with D3 chose the arrangement, and but for magnetic metals and some other magnets set the film's thinning and inner displacements and each slab's far face, which DFT holds as they are. r²SCAN+rVV10 in our DFT code (PAW, 480 eV, dipole correction) relaxed up to 6 Å on each side of the interface, and the same atoms of each slab alone, for up to three pairs of endings. The values are those of the pair with the highest work of separation less the cost of its two cuts, which is the potential's less what the bare slabs gain in DFT. Band edges are those of the unstrained bulk crystals in HSE06, plus any spin–orbit shift from r²SCAN in VASP, lined up by the atoms' potentials in each slab's middle, and followed to the interface along any field there.", "check_against_measurements": {"summary": "The valence offsets were compared with published measurements on 103 pairs, whatever face was measured, and the conduction offsets on 40, many of them derived from measured gaps. They were 0.91 and 0.93 eV off (root mean square). Half of the valence offsets were within 0.38 eV, but 19 missed by over 1 eV, and the worst by 3.9 eV. Sorted afterwards, those with a face that is said to be made neutral by a partly filled plane, or with a warning of a field, did no better than predicting no change, and those with a gap of over 6 eV were about 1.2 eV off. The work and the dipole are unchecked. About a fifth of the library was added after this comparison: most of its magnets, ordered alloys and semimetals, every crystal of over 24 atoms, and those with Pr, Nd or a noble gas.", "properties": {"valence offset": {"bar": "missed, with a mean error in a change of 0.92 eV, against a bar of 0.35 and 1.76 for predicting no change", "least_change_taken_as_resolved": "0.95 eV"}, "conduction offset": {"bar": "missed, with a mean error in a change of 0.70 eV, against a bar of 0.35 and 1.42 for predicting no change", "least_change_taken_as_resolved": "0.95 eV"}}}, "known_limit": "Our DFT code often warns that a k-mesh, which is shifted off Γ, lacks the crystal's symmetry. For 107 bulk crystals with that warning, the HSE06 gaps were within 0.1 eV of VASP's. Its effect on the slabs is untested.", "warnings": ["Nothing tests how far the two crystals would react in time, or whether this interface could be grown. Other faces, endings or oxygen contents can give very different values."], "substrate": {"formula": "Ga2O3", "space_group": "R-3c", "lattice_lengths_A": [4.985, 4.985, 13.421], "face": "(01-12)", "cells_in_the_ending": 1, "outer_planes_before_relaxing": "O₂, Ga₂ at 0.3 Å, O₂ at 1.1 Å, Ga₂ at 1.9 Å", "on_the_relaxed_bare_face": "each element's outermost atom lies at a depth of 0.0 Å for O and 0.4 Å for Ga", "hse06_gap_eV": 4.63, "r2scan_rvv10_gap_without_spin_orbit_coupling_eV": 3.53, "spin_orbit_coupling_included": true, "bare_ionisation_energy_eV": 8.15, "bare_electron_affinity_eV": 3.52}, "film": {"formula": "Ta3N5", "space_group": "Cmcm", "lattice_lengths_A": [3.874, 10.24, 10.272], "face": "(110)", "cells_in_the_ending": 1, "outer_planes_before_relaxing": "N₃, Ta₃ at 0.6 Å, N₂ at 0.9 Å, N₂ at 1.3 Å", "on_the_relaxed_bare_face": "each element's outermost atom lies at a depth of 0.0 Å for N and 0.5 Å for Ta", "note": "The lattice lengths are the unstrained crystal's, and the bare levels the strained film's.", "hse06_gap_eV": 2.24, "r2scan_rvv10_gap_without_spin_orbit_coupling_eV": 1.58, "spin_orbit_coupling_included": true, "bare_ionisation_energy_eV": 6.15, "bare_electron_affinity_eV": 3.91}, "fit": "1 cell of Ta₃N₅(110) on 2 of Ga₂O₃(01-12), with [1-10] along [01-1-1], in 53.0 Å² and 212 atoms; the film is strained by −2.8% and −2.9% in the plane and +2.9% along its normal", "values": {"valence_offset_eV": 2.08, "conduction_offset_eV": -0.32, "work_of_separation_J_per_m2": 1.74, "shortest_distance_across_A": 1.9, "interface_dipole_eV": 0.08, "alignment": "straddling (type I), with the lower conduction edge in Ta₃N₅ and the higher valence edge in Ta₃N₅"}, "standard_errors": {}, "definitions": {"valence_offset_eV": "The film's valence edge less the substrate's.", "conduction_offset_eV": "The film's conduction edge less the substrate's.", "work_of_separation_J_per_m2": "The energy to part the interface into two relaxed slabs, with the film still strained.", "shortest_distance_across_A": "The shortest distance between an atom of the substrate and one of the film.", "interface_dipole_eV": "How far joining raises the film's levels against the substrate's, from where a common vacuum level puts them."}, "search": ["the learned potential PET-MAD, with D3's dispersion, relaxed 32 placings, and has a work of separation of 1.79 J/m² for this one", "Ga₂O₃ ends, before relaxing and in one cell of its face, in O₂, Ga₂ at 0.3 Å, O₂ at 1.1 Å, Ga₂ at 1.9 Å", "Ta₃N₅ ends, before relaxing and in one cell of its face, in N₃, Ta₃ at 0.6 Å, N₂ at 0.9 Å, N₂ at 1.3 Å"], "other_endings": [], "bonding": "shortest distance across 1.90 Å (N–Ga, the film's atom first); contacts within 1.17 times their covalent radii and 0.7 Å of both atoms' shortest: N–Ga 5.7 per nm² at 1.90–2.08 Å, Ta–O 5.7 per nm² at 2.09–2.26 Å", "structure": {"cell_A": [[0.0, 5.32, 0.0], [-9.971, 0.0, 0.0], [0.0, 0.0, 56.0]], "symbols": "O O Ga Ga O O Ga Ga O O O O Ga Ga O O Ga Ga O O O O Ga Ga O O Ga Ga O O O O Ga Ga O O Ga Ga O O O O Ga Ga O O Ga Ga O O O O Ga Ga O O Ga Ga O O O O Ga Ga O O Ga Ga O O O O Ga Ga O O Ga Ga O O O O Ga Ga O O Ga Ga O O O O Ga Ga O O Ga Ga O O N N N Ta Ta Ta N N N N Ta Ta Ta N N N N N N Ta Ta Ta N N N N Ta Ta Ta N N N N N N Ta Ta Ta N N N N Ta Ta Ta N N N N N N Ta Ta Ta N N N N Ta Ta Ta N N N N N N Ta Ta Ta N N N N Ta Ta Ta N N N N N N Ta Ta Ta N N N N Ta Ta Ta N N N N N N Ta Ta Ta N N N N Ta Ta Ta N N N", "substrate_atoms": 100, "positions_from_the_learned_potential_A": [[-4.25, 3.52, 6.58], [-3.22, 0.87, 6.58], [-2.67, 2.64, 7.0], [-9.79, 5.3, 7.0], [-0.96, 1.43, 7.57], [-1.53, 4.09, 7.57], [-0.04, 2.93, 8.38], [-2.45, 0.27, 8.38], [-3.27, 2.19, 8.81], [-4.2, 4.85, 8.81], [-1.72, 0.43, 10.16], [-0.77, 3.09, 10.16], [-9.97, 4.99, 10.53], [-2.49, 2.33, 10.54], [-3.47, 3.79, 11.29], [-4.01, 1.13, 11.29], [-2.49, 5.26, 12.06], [-0.0, 2.6, 12.06], [-0.76, 4.5, 12.39], [-1.74, 1.84, 12.39], [-4.23, 2.76, 13.82], [-3.25, 0.1, 13.82], [-2.49, 2.0, 14.16], [-0.0, 4.66, 14.16], [-0.98, 0.81, 14.92], [-1.51, 3.47, 14.92], [-0.0, 2.28, 15.69], [-2.49, 4.94, 15.69], [-3.25, 1.52, 16.02], [-4.23, 4.18, 16.02], [-1.74, 5.1, 17.45], [-0.76, 2.44, 17.45], [-0.0, 4.33, 17.79], [-2.49, 1.67, 17.79], [-3.46, 3.15, 18.56], [-4.0, 0.48, 18.57], [-2.48, 4.62, 19.31], [-0.03, 1.94, 19.3], [-0.77, 3.84, 19.73], [-1.75, 1.17, 19.69], [-4.26, 2.14, 21.08], [-3.22, 4.75, 21.11], [-2.6, 1.29, 21.45], [-9.96, 4.05, 21.45], [-1.05, 0.13, 22.36], [-1.57, 2.66, 22.28], [-9.88, 1.67, 22.81], [-2.52, 4.13, 22.93], [-3.63, 0.82, 23.35], [-4.38, 3.64, 23.23], [-9.24, 3.52, 6.58], [-8.21, 0.87, 6.58], [-7.65, 2.64, 7.0], [-4.81, 5.3, 7.0], [-5.94, 1.43, 7.57], [-6.52, 4.09, 7.57], [-5.03, 2.93, 8.38], [-7.43, 0.27, 8.38], [-8.26, 2.19, 8.81], [-9.19, 4.85, 8.81], [-6.71, 0.43, 10.16], [-5.75, 3.09, 10.16], [-4.98, 4.99, 10.53], [-7.48, 2.33, 10.54], [-8.46, 3.79, 11.29], [-8.99, 1.13, 11.29], [-7.48, 5.26, 12.06], [-4.99, 2.6, 12.06], [-5.74, 4.5, 12.39], [-6.72, 1.84, 12.39], [-9.21, 2.76, 13.82], [-8.23, 0.1, 13.82], [-7.48, 2.0, 14.16], [-4.99, 4.66, 14.16], [-5.97, 0.81, 14.92], [-6.5, 3.47, 14.92], [-4.99, 2.28, 15.69], [-7.48, 4.94, 15.69], [-8.23, 1.52, 16.02], [-9.21, 4.18, 16.02], [-6.72, 5.1, 17.45], [-5.74, 2.44, 17.45], [-4.99, 4.33, 17.79], [-7.48, 1.67, 17.79], [-8.48, 3.13, 18.55], [-9.0, 0.47, 18.54], [-7.49, 4.6, 19.27], [-4.98, 1.97, 19.32], [-5.75, 3.87, 19.66], [-6.71, 1.19, 19.61], [-9.21, 1.99, 21.03], [-8.24, 4.76, 21.04], [-7.46, 1.29, 21.34], [-5.01, 4.1, 21.39], [-6.06, 0.19, 22.17], [-6.57, 2.78, 22.14], [-5.17, 1.85, 23.03], [-7.51, 4.22, 22.93], [-8.26, 0.8, 23.38], [-9.22, 3.42, 23.13], [-7.73, 1.82, 49.42], [-1.3, 1.84, 49.41], [-4.51, 1.12, 49.12], [-9.5, 0.98, 48.91], [-2.65, 0.46, 48.68], [-6.38, 0.46, 48.68], [-8.25, 4.74, 48.58], [-0.79, 4.72, 48.68], [-5.81, 3.89, 48.17], [-3.21, 3.92, 48.1], [-1.39, 3.16, 47.86], [-7.62, 3.15, 47.86], [-4.51, 2.57, 47.55], [-9.5, 2.05, 47.34], [-6.28, 1.37, 47.05], [-2.73, 1.38, 47.05], [-7.73, 3.32, 45.73], [-1.28, 3.33, 45.73], [-4.51, 2.66, 45.46], [-9.49, 2.28, 45.3], [-2.61, 1.66, 45.05], [-6.39, 1.66, 45.05], [-8.2, 0.85, 44.67], [-0.8, 0.85, 44.69], [-5.79, 5.28, 44.38], [-3.21, 5.3, 44.34], [-1.39, 4.48, 44.02], [-7.62, 4.48, 44.02], [-4.51, 3.87, 43.79], [-9.49, 3.47, 43.65], [-6.27, 2.8, 43.39], [-2.74, 2.8, 43.4], [-7.72, 4.66, 41.98], [-1.28, 4.66, 41.98], [-4.5, 3.99, 41.72], [-9.49, 3.59, 41.59], [-2.63, 2.98, 41.36], [-6.38, 2.98, 41.36], [-8.2, 2.17, 41.0], [-0.81, 2.16, 41.03], [-5.79, 1.3, 40.65], [-3.21, 1.31, 40.61], [-1.39, 0.5, 40.29], [-7.62, 0.49, 40.29], [-4.51, 5.2, 40.06], [-9.49, 4.81, 39.92], [-6.27, 4.13, 39.66], [-2.74, 4.13, 39.67], [-7.72, 0.67, 38.26], [-1.28, 0.68, 38.25], [-4.5, 5.32, 38.0], [-9.49, 4.93, 37.86], [-2.63, 4.31, 37.63], [-6.38, 4.31, 37.63], [-8.2, 3.51, 37.27], [-0.81, 3.5, 37.3], [-5.79, 2.63, 36.92], [-3.21, 2.64, 36.88], [-1.39, 1.83, 36.56], [-7.62, 1.82, 36.56], [-4.51, 1.21, 36.33], [-9.49, 0.82, 36.19], [-6.27, 0.14, 35.93], [-2.74, 0.15, 35.94], [-7.72, 2.0, 34.53], [-1.28, 2.01, 34.52], [-4.5, 1.33, 34.27], [-9.49, 0.94, 34.13], [-2.63, 0.32, 33.9], [-6.38, 0.33, 33.9], [-8.2, 4.84, 33.54], [-0.81, 4.83, 33.57], [-5.79, 3.96, 33.19], [-3.21, 3.98, 33.15], [-1.39, 3.16, 32.83], [-7.62, 3.15, 32.83], [-4.51, 2.54, 32.6], [-9.49, 2.15, 32.47], [-6.27, 1.48, 32.2], [-2.74, 1.48, 32.21], [-7.72, 3.33, 30.8], [-1.28, 3.34, 30.8], [-4.5, 2.66, 30.54], [-9.49, 2.27, 30.41], [-2.63, 1.65, 30.17], [-6.38, 1.66, 30.17], [-8.2, 0.86, 29.79], [-0.81, 0.84, 29.91], [-5.79, 5.27, 29.49], [-3.23, 5.3, 29.49], [-1.42, 4.49, 29.21], [-7.6, 4.48, 29.08], [-4.53, 3.86, 28.83], [-9.49, 3.49, 28.77], [-6.23, 2.79, 28.43], [-2.76, 2.81, 28.5], [-7.66, 4.67, 27.07], [-1.32, 4.68, 27.24], [-4.54, 4.02, 26.7], [-9.49, 3.58, 26.71], [-2.69, 2.91, 26.45], [-6.36, 3.01, 26.27], [-8.15, 2.13, 26.32], [-0.85, 2.27, 25.97], [-5.83, 1.5, 25.04], [-3.35, 1.22, 26.0], [-1.42, 0.37, 25.69], [-7.76, 0.48, 25.38], [-4.49, 5.15, 24.94], [-9.58, 5.0, 25.29], [-6.46, 4.29, 24.72], [-2.56, 4.26, 24.84]], "relaxed_positions_A": [[-4.25, 3.52, 6.58], [-3.22, 0.87, 6.58], [-2.67, 2.64, 7.0], [-9.79, 5.3, 7.0], [-0.96, 1.43, 7.57], [-1.53, 4.09, 7.57], [-0.04, 2.93, 8.38], [-2.45, 0.27, 8.38], [-3.27, 2.19, 8.81], [-4.2, 4.85, 8.81], [-1.72, 0.43, 10.16], [-0.77, 3.09, 10.16], [-9.97, 4.99, 10.53], [-2.49, 2.33, 10.54], [-3.47, 3.79, 11.29], [-4.01, 1.13, 11.29], [-2.49, 5.26, 12.06], [0.0, 2.6, 12.06], [-0.76, 4.5, 12.39], [-1.74, 1.84, 12.39], [-4.23, 2.76, 13.82], [-3.25, 0.1, 13.82], [-2.49, 2.0, 14.16], [0.0, 4.66, 14.16], [-0.98, 0.81, 14.92], [-1.51, 3.47, 14.92], [0.0, 2.28, 15.69], [-2.49, 4.94, 15.69], [-3.25, 1.52, 16.02], [-4.23, 4.18, 16.02], [-1.74, 5.1, 17.45], [-0.76, 2.44, 17.45], [0.0, 4.33, 17.79], [-2.49, 1.67, 17.79], [-3.46, 3.15, 18.54], [-4.0, 0.48, 18.56], [-2.48, 4.62, 19.32], [-0.03, 1.93, 19.31], [-0.76, 3.84, 19.71], [-1.76, 1.18, 19.69], [-4.25, 2.16, 21.06], [-3.22, 4.76, 21.1], [-2.62, 1.29, 21.47], [-9.95, 4.05, 21.45], [-1.04, 0.13, 22.35], [-1.56, 2.68, 22.26], [-9.87, 1.66, 22.8], [-2.51, 4.14, 22.94], [-3.62, 0.83, 23.33], [-4.38, 3.64, 23.24], [-9.24, 3.52, 6.58], [-8.21, 0.87, 6.58], [-7.65, 2.64, 7.0], [-4.81, 5.3, 7.0], [-5.94, 1.43, 7.57], [-6.52, 4.09, 7.57], [-5.03, 2.93, 8.38], [-7.43, 0.27, 8.38], [-8.26, 2.19, 8.81], [-9.19, 4.85, 8.81], [-6.71, 0.43, 10.16], [-5.75, 3.09, 10.16], [-4.98, 4.99, 10.53], [-7.48, 2.33, 10.54], [-8.46, 3.79, 11.29], [-8.99, 1.13, 11.29], [-7.48, 5.26, 12.06], [-4.99, 2.6, 12.06], [-5.74, 4.5, 12.39], [-6.72, 1.84, 12.39], [-9.21, 2.76, 13.82], [-8.23, 0.1, 13.82], [-7.48, 2.0, 14.16], [-4.99, 4.66, 14.16], [-5.97, 0.81, 14.92], [-6.5, 3.47, 14.92], [-4.99, 2.28, 15.69], [-7.48, 4.94, 15.69], [-8.23, 1.52, 16.02], [-9.21, 4.18, 16.02], [-6.72, 5.1, 17.45], [-5.74, 2.44, 17.45], [-4.99, 4.33, 17.79], [-7.48, 1.67, 17.79], [-8.48, 3.14, 18.54], [-9.0, 0.48, 18.53], [-7.49, 4.6, 19.28], [-4.97, 1.96, 19.32], [-5.75, 3.87, 19.64], [-6.71, 1.19, 19.61], [-9.2, 1.99, 21.01], [-8.24, 4.76, 21.03], [-7.45, 1.28, 21.35], [-5.01, 4.08, 21.4], [-6.05, 0.18, 22.16], [-6.56, 2.78, 22.13], [-5.19, 1.86, 23.08], [-7.49, 4.22, 22.95], [-8.27, 0.79, 23.37], [-9.21, 3.41, 23.12], [-7.72, 1.85, 49.43], [-1.29, 1.86, 49.42], [-4.5, 1.14, 49.13], [-9.49, 1.0, 48.92], [-2.64, 0.49, 48.69], [-6.37, 0.48, 48.69], [-8.24, 4.76, 48.59], [-0.78, 4.75, 48.69], [-5.8, 3.91, 48.18], [-3.2, 3.94, 48.11], [-1.39, 3.18, 47.87], [-7.62, 3.17, 47.86], [-4.5, 2.59, 47.56], [-9.49, 2.08, 47.35], [-6.28, 1.39, 47.06], [-2.73, 1.4, 47.06], [-7.72, 3.35, 45.74], [-1.27, 3.35, 45.74], [-4.5, 2.69, 45.47], [-9.49, 2.31, 45.31], [-2.61, 1.69, 45.06], [-6.38, 1.68, 45.06], [-8.2, 0.88, 44.68], [-0.8, 0.87, 44.7], [-5.79, 5.31, 44.39], [-3.2, 5.33, 44.35], [-1.39, 4.51, 44.02], [-7.61, 4.5, 44.03], [-4.5, 3.89, 43.8], [-9.48, 3.5, 43.66], [-6.26, 2.83, 43.4], [-2.73, 2.83, 43.41], [-7.71, 4.68, 41.99], [-1.28, 4.69, 41.99], [-4.5, 4.01, 41.73], [-9.48, 3.62, 41.6], [-2.62, 3.0, 41.37], [-6.37, 3.01, 41.37], [-8.19, 2.2, 41.01], [-0.81, 2.19, 41.04], [-5.79, 1.32, 40.66], [-3.2, 1.34, 40.62], [-1.39, 0.52, 40.3], [-7.61, 0.52, 40.3], [-4.5, 5.22, 40.07], [-9.48, 4.83, 39.93], [-6.26, 4.16, 39.67], [-2.73, 4.16, 39.68], [-7.71, 0.69, 38.26], [-1.28, 0.7, 38.26], [-4.5, 5.34, 38.01], [-9.48, 4.95, 37.87], [-2.62, 4.34, 37.64], [-6.37, 4.34, 37.64], [-8.19, 3.53, 37.28], [-0.81, 3.52, 37.31], [-5.79, 2.65, 36.93], [-3.2, 2.67, 36.89], [-1.39, 1.85, 36.57], [-7.61, 1.85, 36.57], [-4.5, 1.24, 36.34], [-9.48, 0.84, 36.2], [-6.26, 0.17, 35.94], [-2.73, 0.17, 35.95], [-7.71, 2.02, 34.54], [-1.28, 2.03, 34.53], [-4.5, 1.36, 34.28], [-9.48, 0.96, 34.14], [-2.62, 0.35, 33.91], [-6.37, 0.35, 33.91], [-8.19, 4.86, 33.55], [-0.81, 4.85, 33.58], [-5.79, 3.99, 33.2], [-3.2, 4.0, 33.16], [-1.39, 3.18, 32.84], [-7.61, 3.18, 32.84], [-4.5, 2.57, 32.61], [-9.48, 2.18, 32.48], [-6.26, 1.5, 32.21], [-2.73, 1.5, 32.22], [-7.71, 3.36, 30.81], [-1.28, 3.36, 30.8], [-4.5, 2.69, 30.55], [-9.48, 2.3, 30.42], [-2.62, 1.68, 30.18], [-6.37, 1.68, 30.18], [-8.19, 0.87, 29.81], [-0.81, 0.87, 29.88], [-5.78, 5.31, 29.46], [-3.23, 5.32, 29.5], [-1.43, 4.51, 29.21], [-7.58, 4.5, 29.1], [-4.53, 3.86, 28.84], [-9.48, 3.52, 28.77], [-6.23, 2.81, 28.44], [-2.75, 2.83, 28.5], [-7.65, 4.68, 27.06], [-1.34, 4.67, 27.24], [-4.53, 4.04, 26.69], [-9.49, 3.58, 26.73], [-2.68, 2.92, 26.45], [-6.37, 3.02, 26.28], [-8.14, 2.14, 26.32], [-0.85, 2.28, 25.96], [-5.84, 1.52, 25.03], [-3.35, 1.24, 25.98], [-1.42, 0.38, 25.69], [-7.77, 0.48, 25.39], [-4.5, 5.14, 24.93], [-9.59, 4.99, 25.29], [-6.47, 4.3, 24.71], [-2.55, 4.27, 24.83]], "largest_force_eV_per_A": 0.063}, "run_times": ["structure search with the learned potential PET-MAD and D3 (212 atoms): 394 s on 16 vCPUs (Intel Xeon).", "r²SCAN+rVV10 potentials and edges of a bulk crystal in our DFT code, 2 runs (10 to 16 atoms): 5 to 6 s each on 16 vCPUs (AMD EPYC).", "HSE06 band edges of a bulk crystal in our DFT code, 2 runs (10 to 16 atoms): 7 to 13 s each on 16 vCPUs (AMD EPYC).", "r²SCAN+rVV10 relaxation of a slab in our DFT code, 3 runs (100 to 212 atoms): 167 to 1,810 s each on 16 vCPUs (Intel Xeon).", "r²SCAN+rVV10 single point of a slab in our DFT code, 3 runs (100 to 212 atoms): 46 to 479 s each on 16 vCPUs (Intel Xeon)."]}